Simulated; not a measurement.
{"material": "P6₃/mmc Tc(10-10) on Cmc2₁ SrBi₂Ta₂O₉(110)", "family": "metals on semiconductors and insulators", "design": {"substrate": "SrBi2Ta2O9", "film": "Tc", "fit": 1}, "method": "One abrupt interface between two stoichiometric slabs in vacuum, at 0 K, with the film strained to the substrate. Indices are on the axes of each space group's standard setting. Each crystal was relaxed beforehand in r²SCAN+rVV10 in VASP. The learned potential PET-MAD ranked its faces and endings, and with D3 chose the arrangement, and but for magnetic metals and some other magnets set the film's thinning and inner displacements and each slab's far face, which DFT holds as they are. r²SCAN+rVV10 in our DFT code (PAW, 480 eV, dipole correction) relaxed up to 6 Å on each side of the interface, and the same atoms of each slab alone, for up to three pairs of endings. The values are those of the pair with the highest work of separation less the cost of its two cuts, which is the potential's less what the bare slabs gain in DFT. Band edges are those of the unstrained bulk crystals in HSE06, plus any spin–orbit shift from r²SCAN in VASP, lined up by the atoms' potentials in each slab's middle, and followed to the interface along any field there.", "check_against_measurements": {"summary": "The barriers were compared with published measurements on 249 pairs, whatever face was measured and with a pair's two barriers related by its measured gap, and were 0.45 eV off for electrons and 0.53 for holes (root mean square), with the largest misses on wide gaps. Their differences between two substrates under one metal beat predicting none, though for electrons only narrowly without the gaps of over 5 eV, but those between two metals on one substrate didn't: they were 0.44 eV off against 0.38, though 70% of those measured at 0.2 eV or more had the right sign. The works were compared with those of 62 pairs, mostly from liquid drops on ceramics or glass and then raised by 28% (the median by which the solid metals' calculated surface energies exceed their liquids' measured surface tensions), and were 0.76 J/m² too high on average, most of all on nitrides, SiC and diamond, and their differences were worse than predicting none (1.04 against 0.54 J/m²). The dipole is unchecked. Where two metals' barriers were calculated to differ by 0.65 eV or more, the measured difference was typically a third of that, so a ranking of metals is the calculation's, and may not hold in real contacts. The 25 electron barriers that were calculated at 0.6 eV or less, with 1.5 eV or more for holes, were 0.5 eV too low on average. About a fifth of the library was added after this comparison: most of its magnets, ordered alloys and semimetals, every crystal of over 24 atoms, and those with Pr, Nd or a noble gas. Eleven electron barriers with those metals, seven of them Cr's, were then 0.77 eV off, or 0.43 without Cr on BN, which was 2.2 eV too low. Three more were stopped unfinished.", "properties": {"electron barrier": {"bar": "missed, with an error in a change of substrate of 0.63 eV, against a bar of 0.40 and 1.31 for predicting no change", "least_change_taken_as_resolved": "0.65 eV"}, "hole barrier": {"bar": "missed, with an error in a change of substrate of 0.80 eV, against a bar of 0.40 and 1.71 for predicting no change", "least_change_taken_as_resolved": "0.8 eV"}}, "failed": {"a barrier's change between two metals on one substrate": "an error of 0.44 eV, against a bar of 0.40 and 0.38 for predicting no change", "work of separation": "an error in a change of 1.04 J/m², against a bar of 0.45 and 0.54 for predicting no change"}}, "known_limit": "Against measurements of liquid metals on crystals with a gap, this method's works of separation did worse than predicting no change. They are those of ideal, clean faces, and can be many times the measured ones, above all on diamond, SiC and nitrides. Our DFT code often warns that a k-mesh, which is shifted off Γ, lacks the crystal's symmetry. For 107 bulk crystals with that warning, the HSE06 gaps were within 0.1 eV of VASP's. Its effect on the slabs is untested.", "warnings": ["Only those faces of SrBi₂Ta₂O₉ that have small cells were tried, so it may have one of lower energy.", "Nothing tests how far the two crystals would react in time, or whether this interface could be grown. Other faces, endings or oxygen contents can give very different values."], "caution": "Some of these results are doubtful; see the notes after them.", "substrate": {"formula": "SrBi2Ta2O9", "space_group": "Cmc2_1", "lattice_lengths_A": [24.755, 5.533, 5.518], "face": "(110)", "cells_in_the_ending": 1, "outer_planes_before_relaxing": "O, BiO at 1.0 Å, TaO₂ at 1.5 Å, SrO₂ at 1.9 Å (the cut goes through a plane of BiO₃, and leaves it partly filled, with O)", "on_the_relaxed_bare_face": "each element's outermost atom lies at a depth of 0.0 Å for O, 0.5 Å for Bi, 1.0 Å for Ta and 1.0 Å for Sr", "hse06_gap_eV": 3.74, "r2scan_rvv10_gap_without_spin_orbit_coupling_eV": 2.9, "spin_orbit_coupling_included": true, "bare_ionisation_energy_eV": 7.61, "bare_electron_affinity_eV": 3.87}, "film": {"formula": "Tc", "space_group": "P6_3/mmc", "lattice_lengths_A": [2.733, 2.733, 4.377], "face": "(10-10)", "cells_in_the_ending": 1, "outer_planes_before_relaxing": "Tc, Tc at 0.8 Å, Tc at 2.4 Å", "note": "The lattice lengths are the unstrained crystal's, and the bare levels the strained film's.", "bare_work_function_eV": 4.61}, "fit": "6 cells of Tc(10-10) on 1 of SrBi₂Ta₂O₉(110), with [1-210] along [001], in 70.0 Å² and 172 atoms; the film is strained by +0.9% and −3.4% in the plane and +1.5% along its normal", "values": {"electron_barrier_eV": 0.29, "hole_barrier_eV": 3.44, "work_of_separation_J_per_m2": 1.98, "shortest_distance_across_A": 1.95, "interface_dipole_eV": 0.45}, "standard_errors": {"electron_barrier_eV": 0.2, "hole_barrier_eV": 0.2, "interface_dipole_eV": 0.2}, "definitions": {"electron_barrier_eV": "The substrate's conduction edge less the Fermi level.", "hole_barrier_eV": "The Fermi level less the substrate's valence edge.", "work_of_separation_J_per_m2": "The energy to part the interface into two relaxed slabs, with the film still strained.", "shortest_distance_across_A": "The shortest distance between an atom of the substrate and one of the film.", "interface_dipole_eV": "How far joining raises the film's levels against the substrate's, from where a common vacuum level puts them.", "standard_errors": "Rough allowances for tied endings, a field in a slab, charge in r²SCAN's bands or a semimetal's gap on the k-mesh. They aren't statistical, and leave out the method's own error."}, "search": ["the learned potential PET-MAD, with D3's dispersion, relaxed 30 placings of 3 pairs of endings, and has a work of separation of 1.98 J/m² for this one", "SrBi₂Ta₂O₉ ends, before relaxing and in one cell of its face, in O, BiO at 1.0 Å, TaO₂ at 1.5 Å, SrO₂ at 1.9 Å (the cut goes through a plane of BiO₃, and leaves it partly filled, with O)", "Tc ends, before relaxing and in one cell of its face, in Tc, Tc at 0.8 Å, Tc at 2.4 Å"], "other_endings": ["in the same DFT with SrBi₂Ta₂O₉ ending in O, BiO at 0.8 Å, TaO₂ at 1.3 Å, SrO₂ at 1.7 Å (the cut goes through a plane of BiO₂, and leaves it partly filled, with O), which ranks 0.33 J/m² behind: electron barrier 0.33 eV, hole barrier 3.41 eV, dipole +0.85 eV and work of separation 1.64 J/m², with a bare ionisation energy of 7.17 eV for SrBi₂Ta₂O₉ and Tc–O nearest across (its joined cell's furthest atom, of O, moved 1.17 Å)", "in the same DFT with SrBi₂Ta₂O₉ ending in BiO, O at 0.4 Å, O at 0.7 Å, Ta at 1.2 Å (the cut goes through a plane of BiO₃, and leaves it partly filled, with BiO), which ranks 0.51 J/m² behind: electron barrier 0.60 eV, hole barrier 3.14 eV, dipole +0.90 eV and work of separation 1.45 J/m², with a bare ionisation energy of 6.86 eV for SrBi₂Ta₂O₉ and Tc–O nearest across (its joined cell's furthest atom, of O, moved 0.42 Å; less sure, for a rearranged bare slab)"], "bonding": "shortest distance across 1.95 Å (Tc–O, the film's atom first); contacts within 1.17 times their covalent radii and 0.7 Å of both atoms' shortest: Tc–O 15.7 per nm² at 1.95–2.39 Å, Tc–Ta 2.9 per nm² at 2.57–3.15 Å, Tc–Bi 4.3 per nm² at 2.77–2.86 Å", "structure": {"cell_A": [[5.518, 0.0, 0.0], [0.0, 12.683, 0.0], [0.0, 0.0, 46.08]], "symbols": "O O Bi O Ta O O Sr O Ta O O O Bi Bi O O O Ta O Sr O O Ta O O Bi O O Bi O O Ta O O Sr O Ta O O O Bi Bi O O O Ta O Sr O O Ta O O Bi O O Bi O O Ta O O Sr O Ta O O O Bi Bi O O O Ta O Sr O O Ta O O Bi O O Bi O O Ta O O Sr O Ta O O O Bi Bi O O O Ta O Sr O O Ta O Bi O O Tc Tc Tc Tc Tc Tc Tc Tc Tc Tc Tc Tc Tc Tc Tc Tc Tc Tc Tc Tc Tc Tc Tc Tc Tc Tc Tc Tc Tc Tc Tc Tc Tc Tc Tc Tc Tc Tc Tc Tc Tc Tc Tc Tc Tc Tc Tc Tc Tc Tc Tc Tc Tc Tc Tc Tc Tc Tc Tc Tc", "substrate_atoms": 112, "positions_from_the_learned_potential_A": [[1.29, 2.88, 6.53], [1.29, 6.8, 7.36], [5.27, 12.46, 7.38], [3.26, 0.93, 7.43], [2.68, 2.72, 7.68], [3.15, 4.7, 7.6], [1.18, 10.9, 8.14], [0.08, 4.67, 7.79], [4.05, 10.92, 8.15], [2.62, 6.5, 8.55], [1.6, 2.76, 9.19], [4.35, 2.81, 9.06], [2.97, 8.2, 9.24], [5.34, 9.42, 9.2], [2.55, 11.75, 9.53], [0.13, 0.38, 9.38], [1.51, 5.7, 9.81], [4.31, 5.87, 9.79], [0.05, 2.05, 10.33], [1.32, 10.31, 10.75], [2.89, 3.95, 10.91], [4.07, 10.3, 10.81], [0.14, 3.88, 11.14], [0.05, 5.98, 11.23], [0.29, 7.83, 11.27], [1.54, 1.56, 11.63], [2.53, 8.77, 11.66], [4.3, 1.58, 11.71], [1.6, 5.7, 12.49], [5.3, 11.14, 12.58], [4.36, 5.65, 12.72], [2.91, 12.07, 12.98], [2.83, 1.27, 13.05], [2.89, 3.37, 13.28], [1.3, 9.64, 13.44], [0.03, 3.32, 13.49], [4.06, 9.62, 13.55], [2.83, 5.37, 13.97], [1.41, 1.36, 14.39], [4.17, 1.33, 14.56], [2.91, 7.1, 14.7], [5.3, 8.11, 14.74], [2.55, 10.61, 14.96], [0.15, 11.62, 15.0], [1.41, 4.71, 15.14], [4.17, 4.67, 15.31], [0.07, 0.67, 15.73], [1.3, 9.1, 16.15], [2.79, 2.71, 16.21], [4.06, 9.08, 16.26], [0.13, 2.67, 16.42], [0.07, 4.77, 16.65], [0.15, 6.65, 16.72], [1.6, 0.39, 16.98], [2.55, 7.58, 17.11], [4.36, 0.34, 17.21], [1.6, 4.49, 17.89], [5.3, 9.93, 17.98], [4.36, 4.44, 18.12], [2.91, 10.86, 18.38], [2.83, 0.06, 18.45], [2.89, 2.16, 18.68], [1.3, 8.43, 18.84], [0.03, 2.11, 18.89], [4.06, 8.41, 18.95], [2.83, 4.16, 19.37], [1.41, 0.16, 19.79], [4.17, 0.12, 19.96], [2.91, 5.89, 20.1], [5.3, 6.9, 20.14], [2.55, 9.4, 20.36], [0.15, 10.41, 20.4], [1.41, 3.5, 20.54], [4.17, 3.46, 20.71], [0.07, 12.14, 21.13], [1.3, 7.89, 21.55], [2.79, 1.51, 21.61], [4.06, 7.87, 21.66], [0.13, 1.46, 21.82], [0.07, 3.56, 22.05], [0.15, 5.44, 22.12], [1.6, 11.86, 22.38], [2.55, 6.37, 22.51], [4.36, 11.81, 22.61], [1.46, 3.28, 23.43], [5.44, 8.76, 23.29], [4.21, 3.09, 23.33], [2.85, 9.71, 23.8], [2.88, 11.59, 23.87], [2.66, 0.91, 24.15], [1.33, 7.36, 24.26], [0.11, 0.89, 24.23], [4.08, 7.27, 24.26], [2.88, 3.06, 24.75], [1.46, 11.43, 25.47], [4.2, 11.75, 25.32], [3.2, 4.8, 25.22], [5.31, 5.82, 25.52], [2.94, 8.45, 25.68], [5.04, 9.38, 25.65], [1.55, 2.47, 26.14], [4.3, 2.21, 25.85], [5.52, 10.88, 26.66], [0.82, 9.59, 27.97], [2.85, 0.45, 26.79], [4.58, 7.17, 27.03], [0.09, 0.28, 27.24], [0.05, 2.39, 27.37], [5.35, 4.3, 27.33], [2.22, 5.87, 27.64], [3.91, 11.06, 28.02], [3.73, 2.62, 28.37], [3.71, 5.95, 39.55], [2.33, 8.06, 38.84], [2.33, 5.95, 37.29], [0.95, 8.06, 36.47], [3.71, 5.95, 34.85], [2.34, 8.09, 34.03], [2.33, 5.98, 32.46], [0.96, 8.1, 31.65], [3.6, 5.99, 30.13], [2.29, 8.11, 29.28], [3.71, 1.72, 39.55], [2.33, 3.83, 38.84], [2.33, 1.72, 37.29], [0.95, 3.83, 36.47], [3.71, 1.72, 34.85], [2.33, 3.84, 34.08], [2.34, 1.69, 32.47], [0.94, 3.86, 31.69], [3.77, 1.72, 30.2], [2.33, 3.78, 29.41], [3.71, 10.18, 39.55], [2.33, 12.29, 38.84], [2.33, 10.18, 37.29], [0.95, 12.29, 36.47], [3.71, 10.18, 34.85], [2.33, 12.27, 34.06], [2.36, 10.16, 32.37], [0.91, 12.23, 31.62], [3.77, 10.17, 30.02], [2.35, 12.26, 29.52], [0.95, 5.95, 39.55], [5.09, 8.06, 38.84], [5.09, 5.95, 37.29], [3.71, 8.06, 36.47], [0.95, 5.95, 34.85], [5.09, 8.07, 34.06], [5.07, 5.96, 32.48], [3.75, 8.08, 31.52], [0.82, 6.04, 30.15], [5.09, 7.92, 28.94], [0.95, 1.72, 39.55], [5.09, 3.83, 38.84], [5.09, 1.72, 37.29], [3.71, 3.83, 36.47], [0.95, 1.72, 34.85], [5.09, 3.84, 34.09], [5.12, 1.72, 32.48], [3.7, 3.83, 31.71], [1.01, 1.71, 30.15], [5.12, 3.88, 29.4], [0.95, 10.18, 39.55], [5.09, 12.29, 38.84], [5.09, 10.18, 37.29], [3.71, 12.29, 36.47], [0.95, 10.18, 34.85], [5.09, 12.28, 34.08], [5.09, 10.15, 32.44], [3.75, 12.28, 31.67], [0.89, 10.1, 30.01], [5.15, 12.32, 29.23]], "relaxed_positions_A": [[1.29, 2.88, 6.53], [1.29, 6.8, 7.36], [5.27, 12.46, 7.38], [3.26, 0.93, 7.43], [2.68, 2.72, 7.68], [3.15, 4.7, 7.6], [1.18, 10.9, 8.14], [0.08, 4.67, 7.79], [4.05, 10.92, 8.15], [2.62, 6.5, 8.55], [1.6, 2.76, 9.19], [4.35, 2.81, 9.06], [2.97, 8.2, 9.24], [5.34, 9.42, 9.2], [2.55, 11.75, 9.53], [0.13, 0.38, 9.38], [1.51, 5.7, 9.81], [4.31, 5.87, 9.79], [0.05, 2.05, 10.33], [1.32, 10.31, 10.75], [2.89, 3.95, 10.91], [4.07, 10.3, 10.81], [0.14, 3.88, 11.14], [0.05, 5.98, 11.23], [0.29, 7.83, 11.27], [1.54, 1.56, 11.63], [2.53, 8.77, 11.66], [4.3, 1.58, 11.71], [1.6, 5.7, 12.49], [5.3, 11.14, 12.58], [4.36, 5.65, 12.72], [2.91, 12.07, 12.98], [2.83, 1.27, 13.05], [2.89, 3.37, 13.28], [1.3, 9.64, 13.44], [0.03, 3.32, 13.49], [4.06, 9.62, 13.55], [2.83, 5.37, 13.97], [1.41, 1.36, 14.39], [4.17, 1.33, 14.56], [2.91, 7.1, 14.7], [5.3, 8.11, 14.74], [2.55, 10.61, 14.96], [0.15, 11.62, 15.0], [1.41, 4.71, 15.14], [4.17, 4.67, 15.31], [0.07, 0.67, 15.73], [1.3, 9.1, 16.15], [2.79, 2.71, 16.21], [4.06, 9.08, 16.26], [0.13, 2.67, 16.42], [0.07, 4.77, 16.65], [0.15, 6.65, 16.72], [1.6, 0.39, 16.98], [2.55, 7.58, 17.11], [4.36, 0.34, 17.21], [1.6, 4.49, 17.89], [5.3, 9.93, 17.98], [4.36, 4.44, 18.12], [2.91, 10.86, 18.38], [2.83, 0.06, 18.45], [2.89, 2.16, 18.68], [1.3, 8.43, 18.84], [0.03, 2.11, 18.89], [4.06, 8.41, 18.95], [2.83, 4.16, 19.37], [1.41, 0.16, 19.79], [4.17, 0.12, 19.96], [2.91, 5.89, 20.1], [5.3, 6.9, 20.14], [2.55, 9.4, 20.36], [0.15, 10.41, 20.4], [1.41, 3.5, 20.54], [4.17, 3.46, 20.71], [0.07, 12.14, 21.13], [1.3, 7.89, 21.55], [2.79, 1.51, 21.61], [4.06, 7.87, 21.66], [0.13, 1.46, 21.82], [0.07, 3.56, 22.05], [0.15, 5.44, 22.12], [1.6, 11.86, 22.38], [2.55, 6.37, 22.51], [4.36, 11.81, 22.61], [1.48, 3.26, 23.4], [5.37, 8.72, 23.35], [4.24, 3.16, 23.36], [2.82, 9.71, 23.89], [2.83, 11.62, 23.88], [2.8, 0.95, 24.06], [1.34, 7.31, 24.23], [0.1, 0.94, 24.24], [4.06, 7.3, 24.36], [2.88, 3.03, 24.77], [1.47, 11.72, 25.34], [4.25, 11.66, 25.31], [3.16, 4.79, 25.28], [5.19, 5.76, 25.7], [2.59, 8.37, 25.66], [5.83, 9.29, 25.79], [1.52, 2.38, 26.1], [4.26, 2.2, 25.87], [5.54, 10.94, 26.58], [1.28, 11.02, 28.17], [2.87, 0.37, 26.92], [4.67, 7.18, 27.22], [-0.12, 0.33, 27.35], [0.03, 2.34, 27.4], [5.22, 4.23, 27.38], [2.17, 5.78, 27.83], [4.14, 10.67, 27.92], [3.75, 2.4, 28.46], [3.7, 5.73, 39.69], [2.32, 7.84, 38.98], [2.32, 5.73, 37.43], [0.94, 7.84, 36.6], [3.7, 5.73, 34.99], [2.32, 7.86, 34.18], [2.32, 5.74, 32.64], [0.94, 7.87, 31.83], [3.63, 5.78, 30.29], [2.31, 7.92, 29.58], [3.7, 1.5, 39.69], [2.32, 3.61, 38.98], [2.32, 1.5, 37.43], [0.94, 3.62, 36.6], [3.7, 1.5, 34.99], [2.32, 3.61, 34.21], [2.35, 1.49, 32.59], [0.92, 3.62, 31.84], [3.78, 1.45, 30.31], [2.34, 3.54, 29.49], [3.7, 9.96, 39.69], [2.32, 12.07, 38.98], [2.32, 9.96, 37.43], [0.94, 12.07, 36.6], [3.7, 9.96, 34.99], [2.33, 12.06, 34.22], [2.34, 9.98, 32.56], [0.95, 12.06, 31.83], [3.76, 9.93, 30.16], [2.27, 12.12, 29.69], [0.94, 5.73, 39.69], [5.08, 7.84, 38.98], [5.08, 5.73, 37.43], [3.7, 7.84, 36.6], [0.94, 5.73, 34.99], [5.08, 7.84, 34.22], [5.06, 5.73, 32.61], [3.72, 7.87, 31.78], [0.86, 5.78, 30.32], [5.06, 7.58, 29.09], [0.94, 1.5, 39.69], [5.08, 3.61, 38.98], [5.08, 1.5, 37.43], [3.7, 3.62, 36.6], [0.94, 1.5, 34.99], [5.08, 3.62, 34.23], [5.1, 1.51, 32.62], [3.68, 3.62, 31.82], [1.02, 1.53, 30.29], [5.1, 3.7, 29.54], [0.94, 9.96, 39.69], [5.08, 12.07, 38.98], [5.08, 9.96, 37.43], [3.7, 12.07, 36.6], [0.94, 9.96, 34.99], [5.08, 12.07, 34.23], [5.1, 9.95, 32.57], [3.75, 12.04, 31.81], [0.96, 9.9, 30.22], [5.14, 11.99, 29.31]], "largest_force_eV_per_A": 0.075}, "notes_on_the_results": {"warnings": ["SrBi₂Ta₂O₉'s bare levels, and so the dipole, are those of its partly filled plane, and may be far from a real surface's. So may the line-up, where the crystals hardly bond.", "The Fermi level has reached r²SCAN's own conduction band, whose carriers hold it back, so the barriers are less sure. The edges are read just behind the relaxed atoms.", "The joined cell has rearranged, moving an atom of O in SrBi₂Ta₂O₉ by 4.5 Å, and another search could end elsewhere.", "The crystals have begun to react or mix, and the values include that. These atoms have lost at least half of their shortest bonds to their own crystal, and are bonded to the other: 1 O of SrBi₂Ta₂O₉ (from Bi to Tc) and 1 Bi of SrBi₂Ta₂O₉ (from O to Tc).", "Alone, the slab of SrBi₂Ta₂O₉ has rearranged, moving an atom of O by 2.7 Å. Its bare levels are that slab's, and the work is measured against it."]}, "run_times": ["structure search with the learned potential PET-MAD and D3 (172 atoms): 855 s on 16 vCPUs (AMD EPYC).", "r²SCAN+rVV10 potentials and edges of a bulk crystal in our DFT code (28 atoms): 16 s on 16 vCPUs (AMD EPYC).", "HSE06 band edges of a bulk crystal in our DFT code (28 atoms): 33 s on 60 vCPUs (AMD EPYC).", "r²SCAN+rVV10 relaxation of a slab in our DFT code, 7 runs (60 to 172 atoms): 113 to 3,136 s each on 16 vCPUs (AMD EPYC, Intel Xeon).", "r²SCAN+rVV10 single point of a slab in our DFT code, 3 runs (172 atoms): 481 to 575 s each on 60 vCPUs (AMD EPYC, Intel Xeon).", "r²SCAN+rVV10 single point of a slab in our DFT code, 4 runs (60 to 112 atoms): 157 to 448 s each on 16 vCPUs (AMD EPYC, Intel Xeon)."]}